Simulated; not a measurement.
{"formula": "LiGd2OsO6", "space_group": "P2_1/c", "property": "Bader charges", "method": {"name": "r²SCAN, with Bader's analysis of the density", "program": "our DFT code", "known_error": "In our tests on over 100 crystals, our DFT code's and VASP's mean charges of an element differed by 0.01 e in the median, and by about 0.3 e at most, in perchlorates, where our DFT code's match a calculation with all the electrons."}, "notes": ["A Bader charge is not an oxidation state: in a salt it's usually smaller, and in an alloy it also counts how the atoms share the space.", "Our own script averages the atoms' charges, and gives any maximum of the density on a bond between two like atoms of a non-metal or metalloid to those atoms.", "The values leave out spin–orbit coupling.", "The remaining notes are on the crystal's structure and ground state.", "A non-collinear magnetic order, of which none was calculated, may be lower.", "With spin–orbit coupling a gap in r²SCAN is usually too narrow, so it needn't be nearer the real one than the gap without.", "The magnetic orders were compared without spin–orbit coupling, which is strong on Os, and can change which is lowest.", "r²SCAN can choose the wrong magnetic order, or give one to a crystal that really has none."], "caution": "The crystal's structure or ground state is in some doubt; see the notes after the results.", "values": {"mean_charges_e": {"Li": 0.9, "Gd": 2.18, "Os": 2.25, "O": -1.25}, "mean_basin_volumes_Å3": {"Li": 2.9, "Gd": 14.0, "Os": 10.4, "O": 12.5}}, "structure": {"cell": {"a": 5.337, "b": 5.733, "c": 9.244, "beta": 124.49}, "sites": [["Li", "2a", 0, 0, 0], ["Gd", "4e", 0.2293, 0.0759, 0.7486], ["Os", "2d", 0.5, 0, 0.5], ["O", "4e", 0.1461, 0.182, 0.448], ["O", "4e", 0.2658, 0.708, 0.4409], ["O", "4e", 0.366, 0.0381, 0.2553]], "relaxed_in": "r²SCAN", "starting_structure": "a guess, made by putting other elements into another crystal's structure, and relaxing or resizing it with learned potentials"}, "ground_state": {"method": "r²SCAN", "program": "our DFT code", "energy_above_hull_meV_per_atom": 0, "magnetic_order": "antiferromagnetic"}, "notes_on_the_results": {"notes": ["The remaining notes are on the crystal's structure and ground state.", "In rougher runs, whose k-points may differ, another magnetic order lies only 2.3 meV per Gd or Os atom above the one that is given, and has a gap in r²SCAN that is about 0.3 eV narrower.", "The ground state's band edges weren't searched for again with spin–orbit coupling, so its gap with that may be too wide.", "Without a U, the gap in r²SCAN of a compound with moments on an open d shell can be several times too narrow."]}, "run_times": {"this_property": ["Our DFT code, r²SCAN single point with Bader charges (40 atoms, 96 k-points, spin-polarised): 2.9 min on 16 vCPUs (Intel Xeon)."]}}